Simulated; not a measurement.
{"formula": "Fr2TiTe3O12", "space_group": "R-3m", "property": "effective masses", "method": {"name": "r²SCAN without spin–orbit coupling or phonons, as the bare bands' conductivity masses, averaged over each edge's carriers at 300 K", "program": "The DFT code and BoltzTraP2 26.3.1", "known_error": "In our tests against HSE06 with spin–orbit coupling, r²SCAN's mean masses were 8% off for the electrons of 12 semiconductors and 13% off for the holes of nine, which were mostly too light."}, "notes": ["A carrier's mass is the harmonic mean over directions.", "The distance to the next band is the least at one k-point, among the states within 0.1 eV of the edge.", "Coordinates of k are in the reciprocal axes of the conventional cell.", "The remaining notes are on the crystal's structure and ground state.", "Nearly all the compounds of Fr from which the hull is built are copies of like elements' compounds, so a missing competing phase is likelier than usual.", "The gap in r²SCAN is typically 20 to 30% too narrow, by our tests."], "values": {"electron_mass_mₑ": 0.53, "electron_masses_by_direction_mₑ": {"in the ab plane": 0.56, "along c": 0.46}, "electron_density_of_states_mass_mₑ": 0.51, "effective_density_of_conduction_states_at_300_K_per_cm3": 9.1e+18, "conduction_bottom_at": "Γ", "distance_to_the_next_conduction_band_eV": 1.71, "hole_mass_mₑ": 2.9, "hole_masses_by_direction_mₑ": {"in the ab plane": 4.2, "along c": 1.8}, "hole_density_of_states_mass_mₑ": 7.8, "effective_density_of_valence_states_at_300_K_per_cm3": 5.4e+20, "valence_top_at": "near k = (0.25, 0.04, 1.35)", "distance_to_the_next_valence_band_eV": 0.0}, "structure": {"cell": {"a": 7.235, "c": 17.636}, "sites": [["Fr", "6c", 0, 0, 0.3709], ["Ti", "3a", 0, 0, 0], ["Te", "9d", 0.5, 0, 0.5], ["O", "18h", 0.1269, 0.8731, 0.9358], ["O", "18h", 0.1298, 0.8702, 0.1917]], "relaxed_in": "r²SCAN", "starting_structure": "a guess, made by putting other elements into another crystal's structure, with its cell estimated from like compounds, by learned potentials and a fit to DFT's volumes"}, "ground_state": {"method": "r²SCAN", "program": "dft", "energy_above_hull_meV_per_atom": 0, "magnetic_order": "none"}, "run_times": {"this_property": ["r²SCAN single point with band energies, 3 runs (18 atoms, 50 k-points): from 19 s (bands at 1 k-point) to 29 s (bands at 32 k-points) on 4 vCPUs (Intel Xeon), summing to 71 s.", "r²SCAN single point with band energies, 4 runs (18 atoms, 50 k-points): from 26 s (bands at 196 k-points) to 45 s (bands at 320 k-points) on 16 vCPUs (Intel Xeon), summing to 2.5 min.", "BoltzTraP2, band interpolation and Boltzmann transport (18 atoms, 6 bands, 446 irreducible k-points): 13 s on 4 vCPUs (Intel Xeon).", "Together these used 46 vCPU-minutes."]}}